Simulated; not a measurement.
{"material": "amorphous Si₈₁Sc₁₉ oxide", "family": "silicate, aluminate and oxynitride glasses", "design": {"Al": 0, "Mg": 0, "Sr": 0, "La": 0, "Y": 0, "Sc": 19, "Ta": 0, "Ti": 0, "nitrogen": 0}, "nominal_atomic_percent": {"Si": 27.88, "Sc": 6.54, "O": 65.58}, "method": "One small cell of this glass, which a learned potential quenched from the melt. r²SCAN in the DFT code relaxed the atoms without spin, in a cell whose volume the potential had set, and HSE06 was run on the result. A gap lies between a cell's highest filled and lowest empty levels at Γ, so tail and defect states count. The formation energy is from the elements' crystals and O₂ and N₂ molecules, with no correction. The quench is many orders of magnitude faster than any real melt's, and the glass has no hydrogen or pores, so a deposited film may be denser or lighter. This composition may crystallise or unmix when it is really melted.", "check_against_measurements": "None of these values has been checked against measurements.", "atoms_in_the_cell": {"O": 53, "Sc": 6, "Si": 22}, "shows_crystalline_order": false, "formation_energy_ev_per_atom": -3.014, "r2scan_gap_ev": 4.09, "hse06_gap_ev": 5.467, "relaxation": {"converged": true, "steps": 13, "energy_change_ev": -0.142, "largest_force_left_ev_per_angstrom": 0.013}, "structure_from_the_learned_potential": {"cubic_cell_side_angstrom": 10.607, "positions_angstrom": {"O": [[6.16, 1.234, 6.519], [1.928, 6.801, 10.397], [3.026, 8.29, 8.546], [5.211, 0.418, 3.144], [10.494, 3.959, 8.964], [7.602, 3.244, 4.612], [10.261, 1.649, 10.128], [0.845, 5.304, 3.241], [8.435, 0.207, 7.937], [9.203, 6.008, 7.875], [7.306, 9.828, 0.033], [2.792, 9.873, 2.604], [0.375, 1.23, 5.952], [3.286, 2.917, 6.896], [3.564, 6.255, 3.589], [9.837, 9.496, 5.674], [6.667, 3.171, 2.235], [5.254, 6.774, 1.736], [7.735, 8.169, 8.468], [6.638, 9.426, 6.258], [5.665, 7.753, 4.31], [0.951, 9.847, 7.609], [8.736, 4.914, 2.897], [10.449, 10.17, 3.217], [4.44, 3.231, 0.499], [4.754, 10.479, 0.633], [3.067, 1.535, 1.8], [3.167, 0.391, 8.474], [4.551, 6.516, 9.845], [7.132, 7.182, 0.112], [8.376, 0.774, 4.433], [9.507, 8.652, 10.334], [10.386, 2.943, 3.495], [7.953, 3.713, 7.56], [6.408, 4.767, 0.245], [5.58, 3.234, 8.599], [8.029, 8.826, 3.995], [5.355, 4.463, 6.328], [6.604, 5.812, 8.093], [1.691, 9.603, 4.946], [1.034, 8.083, 2.52], [10.356, 4.004, 6.466], [7.651, 7.091, 6.011], [5.916, 0.097, 8.73], [4.664, 2.695, 4.541], [1.308, 9.725, 10.039], [10.299, 4.006, 1.041], [6.555, 1.799, 0.09], [2.626, 5.668, 8.094], [2.851, 4.048, 2.374], [1.872, 3.123, 10.605], [2.701, 4.488, 5.117], [6.18, 5.321, 3.649]], "Sc": [[6.276, 1.541, 4.408], [9.548, 2.416, 5.134], [0.761, 8.109, 0.583], [1.743, 4.222, 7.182], [10.008, 10.531, 9.238], [4.58, 1.651, 7.91]], "Si": [[9.17, 9.972, 4.252], [2.254, 9.714, 8.697], [6.974, 8.282, 5.13], [10.253, 4.295, 2.658], [3.009, 2.994, 1.169], [5.158, 6.546, 3.33], [7.322, 4.216, 3.351], [6.347, 4.259, 7.651], [4.011, 0.241, 2.099], [5.777, 6.285, 0.278], [0.241, 3.128, 10.389], [0.635, 10.258, 6.03], [7.913, 8.418, 10.081], [2.441, 5.071, 3.541], [4.098, 3.652, 5.649], [6.096, 0.262, 10.398], [9.43, 4.4, 7.756], [3.039, 6.771, 9.225], [6.947, 0.033, 7.346], [1.376, 9.434, 3.322], [7.792, 6.796, 7.595], [6.04, 3.242, 0.703]]}}, "structure_relaxed_by_dft": {"cubic_cell_side_angstrom": 10.607, "positions_angstrom": {"O": [[6.13, 1.246, 6.505], [1.952, 6.823, 10.398], [3.089, 8.296, 8.547], [5.201, 0.403, 3.073], [10.201, 4.045, 9.293], [7.581, 3.22, 4.61], [10.3, 1.594, 10.138], [0.867, 5.337, 3.308], [8.409, 0.227, 7.925], [9.181, 6.041, 7.893], [7.181, 9.756, 0.039], [2.76, 9.883, 2.575], [0.322, 1.163, 6.02], [3.345, 2.948, 6.801], [3.577, 6.335, 3.504], [9.832, 9.424, 5.674], [6.68, 3.161, 2.233], [5.324, 6.79, 1.7], [7.684, 8.182, 8.433], [6.639, 9.445, 6.231], [5.674, 7.767, 4.279], [0.967, 9.769, 7.59], [8.744, 4.91, 2.95], [10.437, 10.194, 3.255], [4.439, 3.2, 0.499], [4.654, 10.548, 0.573], [2.993, 1.579, 1.84], [3.139, 0.4, 8.421], [4.581, 6.494, 9.846], [7.21, 7.111, 0.06], [8.377, 0.767, 4.527], [9.474, 8.715, 10.268], [10.416, 3.035, 3.836], [7.998, 3.72, 7.496], [6.421, 4.724, 0.233], [5.59, 3.23, 8.544], [8.012, 8.855, 3.979], [5.451, 4.411, 6.242], [6.597, 5.787, 8.059], [1.686, 9.588, 4.929], [1.0, 8.113, 2.472], [10.483, 3.984, 6.737], [7.627, 7.092, 5.993], [5.882, 0.124, 8.706], [4.684, 2.668, 4.427], [1.321, 9.709, 10.008], [10.361, 3.782, 1.29], [6.551, 1.772, 0.1], [2.639, 5.685, 8.101], [2.851, 4.123, 2.3], [1.846, 3.14, 10.579], [2.829, 4.533, 5.032], [6.16, 5.309, 3.63]], "Sc": [[6.292, 1.499, 4.33], [9.473, 2.397, 5.354], [0.747, 8.121, 0.54], [1.875, 4.345, 6.981], [10.036, 10.534, 9.168], [4.565, 1.659, 7.872]], "Si": [[9.166, 9.976, 4.283], [2.274, 9.697, 8.67], [6.974, 8.297, 5.111], [10.263, 4.269, 2.841], [2.982, 3.011, 1.142], [5.19, 6.567, 3.288], [7.319, 4.207, 3.363], [6.381, 4.235, 7.596], [3.951, 0.281, 2.076], [5.833, 6.255, 0.253], [0.195, 3.086, 10.499], [0.618, 10.199, 6.026], [7.886, 8.42, 10.044], [2.48, 5.135, 3.476], [4.196, 3.63, 5.555], [6.037, 0.254, 10.377], [9.433, 4.43, 7.907], [3.073, 6.788, 9.237], [6.923, 0.043, 7.328], [1.354, 9.443, 3.309], [7.768, 6.803, 7.578], [6.037, 3.211, 0.713]]}}, "run_times": ["a learned potential's quench at 7 K/ps in LAMMPS, 4 melts to a run, 4 runs (398 to 401 atoms): 3,461 to 4,373 s each on 4 vCPUs (AMD EPYC).", "a learned potential's quench of 6 small cells in LAMMPS (81 atoms): 253 s on 4 vCPUs (AMD EPYC).", "r²SCAN relaxation, 6 runs (79 to 81 atoms): 46 to 126 s each on 16 vCPUs (Intel Xeon).", "r²SCAN single point, 6 runs (79 to 81 atoms): 7 to 15 s each on 16 vCPUs (Intel Xeon).", "HSE06 single point, 6 runs (79 to 81 atoms): 18 to 30 s each on 16 vCPUs (AMD EPYC, Intel Xeon)."]}